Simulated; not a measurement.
{"reaction": "Ti(CH3O)2Br2 + CH3OH → Ti(CH3O)3Br + HBr", "what": "Protolysis in the gas: the CH3O of CH3OH takes the place of Br on Ti, and that leaves with its H.", "about": "One reaction of two uncharged molecules in the gas. The first is a precursor for atomic layer or chemical vapour deposition, a fragment of one or the product of its earlier exchanges, and the other a co-reactant, etchant, by-product or radical that it may meet. Such reactions run where doses overlap, and are only analogues of those on a surface. The reaction was listed by rule, so the same pair may react faster in another way, and its molecules may never have been made. Each is taken as a monomer, though some, such as BH3 and many of Al's, dimerise. Formulas show which atoms are joined, and no multiple bonds.", "method": {"program": "PySCF 2.15.1, in Gaussian basis sets with density fitting. Elements beyond Kr have scalar-relativistic core potentials, and lighter ones no relativity.", "search": "The learned potential OrbMol-v2 searched each molecule's shapes, conformers and spins. It sought the path from random guesses with the bonds half made, and by drawing the free molecules together, and followed each saddle down on both sides. Isomers of one complex are taken to interconvert freely.", "structures": "The lowest few forms of each molecule and the lowest path's saddles were relaxed in ωB97X-D3(BJ), in def2-TZVP with def2-SVP on C and H. So were that path's intermediates, and the reactants' complex and the deepest one where the potential binds them by over 34 kJ/mol, in one whole spin. That functional also gave the harmonic vibrations (by finite differences), the dipoles, the Mayer bond orders and the Hirshfeld charges, whose free atoms are spherical, spin-restricted Hartree–Fock ones.", "energies": "Single points on those structures in def2-TZVPD, with no counterpoise correction. ωB97M-V is the main method, and each molecule has the spin that is lowest in it. Open shells are unrestricted, and so is a singlet saddle, pair's complex or molecule with a partly filled d shell, where ωB97X-D3(BJ) finds that lower. Those states were tested for stability only in that functional, from which the others start. The d⁰ molecules of Cr, Ru and Os were tested too, unless a doubt says otherwise, but are taken as open shells only where all four functionals prefer that by 8 kJ/mol or more, since exact exchange favours it. Other singlet molecules are restricted and untested. r²SCAN has no exact exchange, and usually puts barriers too low. Spin–orbit coupling is left out, but for the levels of free O, OH and halogen atoms, which are from separate first-order PBE0 runs in our DFT code.", "CCSD(T)": "On restricted Hartree–Fock orbitals with a frozen core, in def2-TZVPP, plus MP2's change on going to def2-QZVPP. It isn't extrapolated to a complete basis. Transition metals' outer s and p shells, and the d shells of Ga to Br and In to I, are correlated in these valence bases with no counterpoise correction, which overbinds their saddles and complexes (by up to 26 kJ/mol, or 39%, in a few tests in MP2).", "thermal_terms": "Ideal gases at 1 bar, of rigid rotors with unscaled harmonic vibrations, each in one conformer. The entropy of modes under about 100 cm⁻¹ is damped by Grimme's formula. All the methods share these terms.", "rates": "Transition-state theory from the free reactants over each saddle, with Eckart's tunnelling. That is in series with their meeting, as hard spheres 5 Å across, and with the products' parting, by detailed balance with such a meeting (or for a single product, with its falling apart at kT/h). They're forward rates, in the limit of high pressure, with any complex in a steady state. An error of 10 kJ/mol changes one eightfold at 300 °C. The shared entropies' error can be tenfold too, and isn't in the spread."}, "known_errors": ["Against measurements on small molecules, ωB97M-V missed three of our five marks. Its reaction enthalpies are off by 7 kJ/mol on average (8%) in 27 cases with no transition metal, which passed, and by 20 (24%) in 14 with one, which missed. Its 16 rates of abstraction are off threefold on average, which passed. Its 12 other rates are off twentyfold, and their changes between like cases by 106%, which missed. The worst are its only two of transition metals: Ti(NMe2)4 with NH3 is ten million times too slow, for no known reason, and Fe(CO)4 with H2, which changes spin, 20,000 times too fast. Its 20 activation energies are off by 7 kJ/mol (42%), which missed. In that order CCSD(T), which lacks that Ti case, is off by 6%, 16%, elevenfold, eightfold and 21%. Four more cases have no calculated rate. Nearly all the rates are of silanes and germanes, and none is of Mo, W, Ru, Rh or Ir, nor of an exchange between centres, a silylation, an addition to an oxo or a transfer of O.", "In 47 random cases with a rate, most of them small, a separate search from other random starts gave one over ten times higher in 1 (2%), by 300,000 times, and over ten times lower in 2.", "DFT refines only the potential's lowest saddle for a stage, unless that fails. "], "molecules": {"Ti(CH3O)2Br2": {"spin": "singlet", "reacting_bonds": ["Ti–Br 2.36 Å, order 1.02"], "dipole_D": 4.59, "symmetry_number": 1}, "CH3OH": {"spin": "singlet", "reacting_bonds": ["H–O 0.96 Å, order 0.98"], "dipole_D": 1.78, "symmetry_number": 1}, "Ti(CH3O)3Br": {"spin": "singlet", "reacting_bonds": ["Ti–O 1.77 Å, order 1.05"], "dipole_D": 4.31, "symmetry_number": 3}, "HBr": {"spin": "singlet", "reacting_bonds": ["H–Br 1.42 Å, order 0.99"], "dipole_D": 0.95, "symmetry_number": 1}}, "reaction_enthalpy_at_298_K_kJ_mol": {"ωB97M-V": 11.9, "PW6B95-D3(BJ)": 17.8, "PBE0-D3(BJ)": 18.6, "r²SCAN-D4": 14.3, "CCSD(T)": 15.8, "range": "6.7 kJ/mol, 43% of their mean size", "signs": "agree"}, "of_which_zero_point_kJ_mol": -11.5, "reaction_entropy_at_298_K_J_mol_K": -22.9, "ωB97M-V_reaction_free_energy_at_1_bar_kJ_mol": {"100 °C": 20.7, "200 °C": 23.4, "300 °C": 26.0, "400 °C": 28.5}, "paths": [{"whole_spin": "singlet", "tries": 184, "path": "The lowest found. A lower one may exist.", "stages": [{"imaginary_mode_cm-1": "465i", "enthalpy_over_the_free_reactants_at_298_K_kJ_mol": {"ωB97M-V": 0.8, "PW6B95-D3(BJ)": 6.8, "PBE0-D3(BJ)": -3.4, "r²SCAN-D4": -10.2, "range": "17.0 kJ/mol, of values near zero", "signs": "differ"}, "of_which_zero_point_kJ_mol": -9.1, "entropy_at_298_K_J_mol_K": -171.7, "parting": ["Ti–Br 3.54 Å, order 0.15", "H–O 1.23 Å, order 0.39"], "forming": ["Ti–O 1.91 Å, order 0.69", "H–Br 1.67 Å, order 0.60"], "charge_on_the_first_reactants_atoms_e": -0.09, "structure_Å": "Ti 0.00 0.00 0.00; Br -2.32 -0.27 0.42; Br 3.21 -0.34 -1.46; C 1.18 2.76 -0.62; H 1.31 3.27 0.34; H 2.15 2.42 -1.01; H 0.71 3.46 -1.34; O 0.33 1.64 -0.46; C 2.13 -0.54 2.14; H 2.10 -1.44 2.78; H 2.15 0.36 2.78; H 3.02 -0.57 1.49; O 0.97 -0.52 1.33; C -0.15 -0.94 -2.79; H -1.23 -0.75 -2.68; H 0.33 -0.10 -3.32; H 0.00 -1.87 -3.36; O 0.44 -1.10 -1.49; H 1.65 -0.92 -1.56"}], "lowest_complexes_found": [{"what": "the reactants' complex", "enthalpy_over_the_free_reactants_at_298_K_kJ_mol": {"ωB97M-V": -55.3, "PW6B95-D3(BJ)": -49.1, "PBE0-D3(BJ)": -48.6, "r²SCAN-D4": -52.4, "range": "6.7 kJ/mol, 13% of their mean size", "signs": "agree"}, "entropy_at_298_K_J_mol_K": -174.5, "parting": ["Ti–Br 2.44 Å, order 0.87", "H–O 0.97 Å, order 0.93"], "forming": ["Ti–O 2.21 Å, order 0.35", "H–Br 2.62 Å, order 0.03"], "charge_on_the_first_reactants_atoms_e": -0.2}]}], "rates": {"°C": [100, 200, 300, 400], "log10_rate_constant_cm3_per_molecule_and_s": {"ωB97M-V": [-15.6, -15.4, -15.3, -15.2], "PW6B95-D3(BJ)": [-16.4, -16.1, -15.9, -15.7], "PBE0-D3(BJ)": [-15.0, -15.0, -15.0, -14.9], "r²SCAN-D4": [-14.1, -14.2, -14.3, -14.4], "range": [2.3, 1.9, 1.6, 1.3]}, "ωB97M-V_log10_chance_per_collision": [-6.2, -6.1, -6.0, -6.0], "ωB97M-V_limited_at_300_°C_by": "a saddle", "ωB97M-V_tunnelling_factor_at_the_highest_saddle": [1.0, 1.0, 1.0, 1.0]}, "run_times": ["search over shapes, conformers and spins, with the learned potential OrbMol-v2, 4 runs (2 to 17 atoms): 12 to 57 s each on 4 vCPUs (AMD EPYC, Intel Xeon).", "ωB97X-D3(BJ) relaxations and vibrations, and single points in four functionals, in PySCF, 2 runs (13 to 17 atoms): 1,085 to 1,273 s each on 8 vCPUs (AMD EPYC).", "ωB97X-D3(BJ) relaxations and vibrations, and single points in four functionals, in PySCF, 2 runs (2 to 6 atoms): 10 to 31 s each on 4 vCPUs (AMD EPYC).", "search for a reaction's path, with the learned potential OrbMol-v2, 2 runs (19 atoms): 359 to 538 s each on 16 vCPUs (AMD EPYC, Intel Xeon).", "ωB97X-D3(BJ) saddle search and vibrations, and single points in four functionals, in PySCF (19 atoms): 2,511 s on 16 vCPUs (AMD EPYC).", "ωB97X-D3(BJ) relaxation of a complex, its vibrations, and single points in four functionals, in PySCF (19 atoms): 3,413 s on 16 vCPUs (Intel Xeon).", "CCSD(T) in a triple-zeta basis, and MP2 in that and a quadruple-zeta one, in PySCF, 2 runs (13 to 17 atoms): 2,612 to 3,914 s each on 32 vCPUs (AMD EPYC).", "CCSD(T) in a triple-zeta basis, and MP2 in that and a quadruple-zeta one, in PySCF, 2 runs (2 to 6 atoms): 6 to 21 s each on 4 vCPUs (AMD EPYC)."]}